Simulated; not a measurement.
{"reaction": "Pt(CH3)3Cp + BH3 → PtH(CH3)2Cp + BH2CH3", "what": "Exchange of ligands in the gas: CH3 on Pt changes places with H on the B of BH3.", "abbreviations": {"Cp": "cyclopentadienyl, C5H5"}, "about": "One reaction of two uncharged molecules in the gas. The first is a precursor for atomic layer or chemical vapour deposition, a fragment of one or the product of its earlier exchanges, and the other a co-reactant, etchant, by-product or radical that it may meet. Such reactions run where doses overlap, and are only analogues of those on a surface. The reaction was listed by rule, so the same pair may react faster in another way, and its molecules may never have been made. Each is taken as a monomer, though some, such as BH3 and many of Al's, dimerise. Formulas show which atoms are joined, and no multiple bonds.", "method": {"program": "PySCF 2.15.1, in Gaussian basis sets with density fitting. Elements beyond Kr have scalar-relativistic core potentials, and lighter ones no relativity.", "search": "The learned potential OrbMol-v2 searched each molecule's shapes, conformers and spins. It sought the path from random guesses with the bonds half made, and by drawing the free molecules together, and followed each saddle down on both sides. Isomers of one complex are taken to interconvert freely.", "structures": "The lowest few forms of each molecule and the lowest path's saddles were relaxed in ωB97X-D3(BJ), in def2-TZVP with def2-SVP on C and H. So were that path's intermediates, and the reactants' complex and the deepest one where the potential binds them by over 34 kJ/mol, in one whole spin. That functional also gave the harmonic vibrations (by finite differences), the dipoles, the Mayer bond orders and the Hirshfeld charges, whose free atoms are spherical, spin-restricted Hartree–Fock ones.", "energies": "Single points on those structures in def2-TZVPD, with no counterpoise correction. ωB97M-V is the main method, and each molecule has the spin that is lowest in it. Open shells are unrestricted, and so is a singlet saddle, pair's complex or molecule with a partly filled d shell, where ωB97X-D3(BJ) finds that lower. Those states were tested for stability only in that functional, from which the others start. The d⁰ molecules of Cr, Ru and Os were tested too, unless a doubt says otherwise, but are taken as open shells only where all four functionals prefer that by 8 kJ/mol or more, since exact exchange favours it. Other singlet molecules are restricted and untested. r²SCAN has no exact exchange, and usually puts barriers too low. Spin–orbit coupling is left out, but for the levels of free O, OH and halogen atoms, which are from separate first-order PBE0 runs in our DFT code.", "thermal_terms": "Ideal gases at 1 bar, of rigid rotors with unscaled harmonic vibrations, each in one conformer. The entropy of modes under about 100 cm⁻¹ is damped by Grimme's formula. All the methods share these terms.", "rates": "Transition-state theory from the free reactants over each saddle, with Eckart's tunnelling. That is in series with their meeting, as hard spheres 5 Å across, and with the products' parting, by detailed balance with such a meeting (or for a single product, with its falling apart at kT/h). They're forward rates, in the limit of high pressure, with any complex in a steady state. An error of 10 kJ/mol changes one eightfold at 300 °C. The shared entropies' error can be tenfold too, and isn't in the spread."}, "known_errors": ["Against measurements on small molecules, ωB97M-V missed three of our five marks. Its reaction enthalpies are off by 7 kJ/mol on average (8%) in 27 cases with no transition metal, which passed, and by 20 (24%) in 14 with one, which missed. Its 16 rates of abstraction are off threefold on average, which passed. Its 12 other rates are off twentyfold, and their changes between like cases by 106%, which missed. The worst are its only two of transition metals: Ti(NMe2)4 with NH3 is ten million times too slow, for no known reason, and Fe(CO)4 with H2, which changes spin, 20,000 times too fast. Its 20 activation energies are off by 7 kJ/mol (42%), which missed. In that order CCSD(T), which lacks that Ti case, is off by 6%, 16%, elevenfold, eightfold and 21%. Four more cases have no calculated rate. Nearly all the rates are of silanes and germanes, and none is of Mo, W, Ru, Rh or Ir, nor of an exchange between centres, a silylation, an addition to an oxo or a transfer of O.", "In 47 random cases with a rate, most of them small, a separate search from other random starts gave one over ten times higher in 1 (2%), by 300,000 times, and over ten times lower in 2.", "DFT refines only the potential's lowest saddle for a stage, unless that fails. "], "molecules": {"Pt(CH3)3Cp": {"spin": "singlet", "reacting_bonds": ["Pt–C 2.05 Å, order 0.94"], "charges_e": ["Pt +0.49"], "dipole_D": 1.34, "symmetry_number": 1}, "BH3": {"spin": "singlet", "reacting_bonds": ["B–H 1.20 Å, order 0.98"], "charges_e": ["B +0.18"], "dipole_D": 0.0, "symmetry_number": 6}, "PtH(CH3)2Cp": {"spin": "singlet", "reacting_bonds": ["Pt–H 1.54 Å, order 0.86"], "charges_e": ["Pt +0.42"], "dipole_D": 1.45, "symmetry_number": 1}, "BH2CH3": {"spin": "singlet", "reacting_bonds": ["B–C 1.56 Å, order 1.16"], "charges_e": ["B +0.18"], "dipole_D": 0.71, "symmetry_number": 1}}, "reaction_enthalpy_at_298_K_kJ_mol": {"ωB97M-V": -71.8, "PW6B95-D3(BJ)": -70.4, "PBE0-D3(BJ)": -74.2, "r²SCAN-D4": -72.4, "range": "3.8 kJ/mol, 5% of their mean size", "signs": "agree"}, "of_which_zero_point_kJ_mol": 3.4, "reaction_entropy_at_298_K_J_mol_K": 23.7, "ωB97M-V_reaction_free_energy_at_1_bar_kJ_mol": {"100 °C": -81.0, "200 °C": -83.7, "300 °C": -86.5, "400 °C": -89.2}, "paths": [{"whole_spin": "singlet", "tries": 216, "path": "The lowest found. A lower one may exist.", "stages": [{"imaginary_mode_cm-1": "202i", "enthalpy_over_the_free_reactants_at_298_K_kJ_mol": {"ωB97M-V": 62.1, "PBE0-D3(BJ)": 45.3, "r²SCAN-D4": 41.0, "range": "21.1 kJ/mol, 43% of their mean size", "signs": "agree"}, "of_which_zero_point_kJ_mol": 11.6, "entropy_at_298_K_J_mol_K": -164.4, "parting": ["Pt–C 2.06 Å, order 0.80", "B–H 1.21 Å, order 0.84"], "forming": ["Pt–H 2.11 Å, order 0.11", "B–C 2.20 Å, order 0.28"], "other_bonds_between_the_two": ["H–B 1.59 Å, order 0.20"], "charge_on_the_first_reactants_atoms_e": 0.17, "structure_Å": "Pt 0.00 0.00 0.00; C 0.58 1.46 1.31; H 1.63 1.76 1.16; H 0.47 1.06 2.33; H -0.07 2.33 1.18; C 0.21 1.41 -1.44; H 1.09 2.03 -1.24; H 0.33 0.92 -2.41; H -0.68 2.05 -1.46; C 1.99 -0.46 -0.24; H 2.56 -0.92 0.62; H 2.59 0.45 -0.37; H 2.14 -1.14 -1.09; C -1.82 -2.18 0.46; H -1.61 -3.14 0.93; C -2.30 -1.04 1.08; H -2.57 -0.95 2.13; C -2.28 0.05 0.12; H -2.76 1.02 0.26; C -1.92 -0.52 -1.14; H -1.94 -0.01 -2.11; C -1.50 -1.85 -0.91; H -1.13 -2.54 -1.67; B 1.49 -1.69 1.51; H 0.37 -1.26 1.66; H 1.61 -2.76 0.99; H 2.24 -1.37 2.39"}], "lowest_complexes_found": [{"what": "the reactants' complex", "enthalpy_over_the_free_reactants_at_298_K_kJ_mol": {"ωB97M-V": -44.5, "PW6B95-D3(BJ)": -50.0, "PBE0-D3(BJ)": -63.1, "r²SCAN-D4": -65.3, "range": "20.8 kJ/mol, 37% of their mean size", "signs": "agree"}, "entropy_at_298_K_J_mol_K": -160.5, "parting": ["Pt–C 2.02 Å, order 1.01", "B–H 1.29 Å, order 0.58"], "forming": ["Pt–H 1.77 Å, order 0.33", "B–C 3.63 Å, order 0.00"], "other_bonds_between_the_two": ["C–B 1.66 Å, order 0.82"], "charge_on_the_first_reactants_atoms_e": 0.34}]}], "rates": {"°C": [100, 200, 300, 400], "log10_rate_constant_cm3_per_molecule_and_s": {"ωB97M-V": [-23.7, -21.6, -20.2, -19.2], "PBE0-D3(BJ)": [-21.3, -19.8, -18.7, -17.9], "r²SCAN-D4": [-20.7, -19.3, -18.3, -17.6], "range": [3.0, 2.3, 1.9, 1.6]}, "ωB97M-V_log10_chance_per_collision": [-14.4, -12.4, -11.1, -10.2], "ωB97M-V_limited_at_300_°C_by": "a saddle", "ωB97M-V_tunnelling_factor_at_the_highest_saddle": [1.0, 1.0, 1.0, 1.0]}, "doubts": ["Some of these results are doubtful; see the notes after them."], "notes_on_the_results": {"doubts": ["The singlet saddle didn't converge in PW6B95-D3(BJ)."]}, "run_times": ["search over shapes, conformers and spins, with the learned potential OrbMol-v2, 4 runs (4 to 23 atoms): 12 to 211 s each on 4 vCPUs (AMD EPYC, Intel Xeon).", "ωB97X-D3(BJ) relaxations and vibrations, and single points in four functionals, in PySCF, 2 runs (20 to 23 atoms): 1,260 to 1,538 s each on 8 vCPUs (AMD EPYC).", "ωB97X-D3(BJ) relaxations and vibrations, and single points in four functionals, in PySCF, 2 runs (4 to 7 atoms): 14 to 70 s each on 4 vCPUs (AMD EPYC, Intel Xeon).", "search for a reaction's path, with the learned potential OrbMol-v2, 2 runs (27 atoms): 1,300 to 2,283 s each on 16 vCPUs (AMD EPYC, Intel Xeon).", "ωB97X-D3(BJ) saddle search and vibrations, and single points in four functionals, in PySCF (27 atoms): 7,147 s on 8 vCPUs (AMD EPYC).", "ωB97X-D3(BJ) relaxation of a complex, its vibrations, and single points in four functionals, in PySCF (27 atoms): 3,748 s on 8 vCPUs (Intel Xeon)."]}